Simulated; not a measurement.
{"material": "Fd-3m LaRh₂(110) on I-43d Th₃Sb₄(110)", "family": "metals on semiconductors and insulators", "design": {"substrate": "Th3Sb4", "film": "LaRh2", "fit": 1}, "method": "One abrupt interface between two stoichiometric slabs in vacuum, at 0 K, with the film strained to the substrate. Indices are on the axes of each space group's standard setting. Each crystal was relaxed beforehand in r²SCAN+rVV10 in VASP. The learned potential PET-MAD ranked its faces and endings, and with D3 chose the arrangement, and but for magnetic metals and some other magnets set the film's thinning and inner displacements and each slab's far face, which DFT holds as they are. r²SCAN+rVV10 in our DFT code (PAW, 480 eV, dipole correction) relaxed up to 6 Å on each side of the interface, and the same atoms of each slab alone, for up to three pairs of endings. The values are those of the pair with the highest work of separation less the cost of its two cuts, which is the potential's less what the bare slabs gain in DFT. Band edges are those of the unstrained bulk crystals in HSE06, plus any spin–orbit shift from r²SCAN in VASP, lined up by the atoms' potentials in each slab's middle, and followed to the interface along any field there.", "check_against_measurements": {"summary": "The barriers were compared with published measurements on 249 pairs, whatever face was measured and with a pair's two barriers related by its measured gap, and were 0.45 eV off for electrons and 0.53 for holes (root mean square), with the largest misses on wide gaps. Their differences between two substrates under one metal beat predicting none, though for electrons only narrowly without the gaps of over 5 eV, but those between two metals on one substrate didn't: they were 0.44 eV off against 0.38, though 70% of those measured at 0.2 eV or more had the right sign. The works were compared with those of 62 pairs, mostly from liquid drops on ceramics or glass and then raised by 28% (the median by which the solid metals' calculated surface energies exceed their liquids' measured surface tensions), and were 0.76 J/m² too high on average, most of all on nitrides, SiC and diamond, and their differences were worse than predicting none (1.04 against 0.54 J/m²). The dipole is unchecked. Where two metals' barriers were calculated to differ by 0.65 eV or more, the measured difference was typically a third of that, so a ranking of metals is the calculation's, and may not hold in real contacts. The 25 electron barriers that were calculated at 0.6 eV or less, with 1.5 eV or more for holes, were 0.5 eV too low on average. About a fifth of the library was added after this comparison: most of its magnets, ordered alloys and semimetals, every crystal of over 24 atoms, and those with Pr, Nd or a noble gas. Eleven electron barriers with those metals, seven of them Cr's, were then 0.77 eV off, or 0.43 without Cr on BN, which was 2.2 eV too low. Three more were stopped unfinished.", "properties": {"electron barrier": {"bar": "missed, with an error in a change of substrate of 0.63 eV, against a bar of 0.40 and 1.31 for predicting no change", "least_change_taken_as_resolved": "0.65 eV"}, "hole barrier": {"bar": "missed, with an error in a change of substrate of 0.80 eV, against a bar of 0.40 and 1.71 for predicting no change", "least_change_taken_as_resolved": "0.8 eV"}}, "failed": {"a barrier's change between two metals on one substrate": "an error of 0.44 eV, against a bar of 0.40 and 0.38 for predicting no change", "work of separation": "an error in a change of 1.04 J/m², against a bar of 0.45 and 0.54 for predicting no change"}}, "known_limit": "Against measurements of liquid metals on crystals with a gap, this method's works of separation did worse than predicting no change. They are those of ideal, clean faces, and can be many times the measured ones, above all on diamond, SiC and nitrides.", "warnings": ["Nothing tests how far the two crystals would react in time, or whether this interface could be grown. Other faces, endings or oxygen contents can give very different values."], "caution": "Some of these results are doubtful; see the notes after them.", "substrate": {"formula": "Th3Sb4", "space_group": "I-43d", "lattice_lengths_A": [9.432, 9.432, 9.432], "face": "(110)", "cells_in_the_ending": 1, "outer_planes_before_relaxing": "Sb, ThSb at 0.9 Å, Th at 1.7 Å, ThSb at 2.4 Å (the cut goes through a plane of Sb₂, and leaves it partly filled, with Sb)", "on_the_relaxed_bare_face": "each element's outermost atom lies at a depth of 0.0 Å for Sb and 1.0 Å for Th", "hse06_gap_eV": 0.14, "r2scan_rvv10_gap_without_spin_orbit_coupling_eV": 0.24, "spin_orbit_coupling_included": true, "bare_ionisation_energy_eV": 4.6, "bare_electron_affinity_eV": 4.47}, "film": {"formula": "LaRh2", "space_group": "Fd-3m", "lattice_lengths_A": [7.628, 7.628, 7.628], "face": "(110)", "cells_in_the_ending": 1, "outer_planes_before_relaxing": "Rh₂, La₂Rh₂ at 1.3 Å, Rh₂ at 2.7 Å", "on_the_relaxed_bare_face": "each element's outermost atom lies at a depth of 0.0 Å for Rh and 0.8 Å for La", "note": "The lattice lengths are the unstrained crystal's, and the bare levels the strained film's.", "bare_work_function_eV": 3.9}, "fit": "3 cells of LaRh₂(110) on 2 of Th₃Sb₄(110), with [1-1-2] along [001], in 125.8 Å² and 188 atoms; the film is strained by +1.0% and +1.0% in the plane and −0.8% along its normal", "values": {"electron_barrier_eV": -0.03, "hole_barrier_eV": 0.16, "work_of_separation_J_per_m2": 3.18, "shortest_distance_across_A": 2.59, "interface_dipole_eV": -0.54}, "standard_errors": {"electron_barrier_eV": 0.2, "hole_barrier_eV": 0.2, "interface_dipole_eV": 0.2}, "definitions": {"electron_barrier_eV": "The substrate's conduction edge less the Fermi level.", "hole_barrier_eV": "The Fermi level less the substrate's valence edge.", "work_of_separation_J_per_m2": "The energy to part the interface into two relaxed slabs, with the film still strained.", "shortest_distance_across_A": "The shortest distance between an atom of the substrate and one of the film.", "interface_dipole_eV": "How far joining raises the film's levels against the substrate's, from where a common vacuum level puts them.", "standard_errors": "Rough allowances for tied endings, a field in a slab, charge in r²SCAN's bands or a semimetal's gap on the k-mesh. They aren't statistical, and leave out the method's own error."}, "search": ["the learned potential PET-MAD, with D3's dispersion, relaxed 64 placings of 3 pairs of endings, and has a work of separation of 3.24 J/m² for this one", "Th₃Sb₄ ends, before relaxing and in one cell of its face, in Sb, ThSb at 0.9 Å, Th at 1.7 Å, ThSb at 2.4 Å (the cut goes through a plane of Sb₂, and leaves it partly filled, with Sb)", "LaRh₂ ends, before relaxing and in one cell of its face, in Rh₂, La₂Rh₂ at 1.3 Å, Rh₂ at 2.7 Å"], "other_endings": ["in the same DFT with LaRh₂ ending in Rh, La₂Rh₂ at 1.3 Å, Rh₂ at 2.7 Å (the cut goes through a plane of Rh₂, and leaves it partly filled, with Rh), which ranks 0.20 J/m² behind: electron barrier −0.11 eV, hole barrier 0.24 eV, dipole −1.12 eV and work of separation 2.96 J/m², with a bare work function of 3.24 eV for LaRh₂ and Rh–Th nearest across (its joined cell's furthest atom, of Sb, moved 2.35 Å; less sure, for charge in r²SCAN's own bands, a negative barrier, a rearranged joined cell and a rearranged bare slab)", "in the same DFT with LaRh₂ ending in La₂Rh₂, Rh₂ at 1.3 Å, La₂Rh₂ at 2.7 Å, which ranks 0.74 J/m² behind: electron barrier −0.20 eV, hole barrier 0.34 eV, dipole −1.33 eV and work of separation 2.44 J/m², with a bare work function of 2.94 eV for LaRh₂ and Rh–Th nearest across (its joined cell's furthest atom, of Sb, moved 2.14 Å; less sure, for charge in r²SCAN's own bands, a negative barrier and a rearranged joined cell)"], "bonding": "shortest distance across 2.59 Å (Rh–Th, the film's atom first); contacts within 1.17 times their covalent radii and 0.7 Å of both atoms' shortest: Rh–Th 11.9 per nm² at 2.59–3.35 Å, Rh–Sb 12.7 per nm² at 2.64–2.88 Å, La–Sb 3.2 per nm² at 3.03–3.30 Å", "structure": {"cell_A": [[5.446, 7.701, 0.0], [-10.891, 7.701, 0.0], [0.0, 0.0, 50.4]], "symbols": "Sb Th Sb Th Sb Th Sb Sb Th Sb Th Sb Th Sb Sb Th Sb Th Sb Th Sb Sb Th Sb Th Sb Th Sb Sb Th Sb Th Sb Th Sb Sb Th Sb Th Sb Th Sb Sb Th Sb Th Sb Th Sb Sb Th Sb Th Sb Th Sb Sb Th Sb Th Sb Th Sb Sb Th Sb Th Sb Th Sb Sb Th Sb Th Sb Th Sb Sb Th Sb Th Sb Th Sb Sb Th Sb Th Sb Th Sb Sb Th Sb Th Sb Th Sb La La Rh Rh Rh Rh La La Rh Rh Rh Rh La La Rh Rh Rh Rh La La Rh Rh Rh Rh La La Rh Rh Rh Rh La La Rh Rh Rh Rh La La Rh Rh Rh Rh La La Rh Rh Rh Rh La La Rh Rh Rh Rh La La Rh Rh Rh Rh La La Rh Rh Rh Rh La La Rh Rh Rh Rh La La Rh Rh Rh Rh La La Rh Rh Rh Rh La La Rh Rh Rh Rh", "substrate_atoms": 98, "positions_from_the_learned_potential_A": [[-9.13, 7.89, 7.36], [1.97, 7.52, 8.4], [-4.89, 10.37, 8.25], [-2.17, 5.68, 9.17], [2.9, 4.56, 9.35], [0.72, 2.25, 9.67], [-8.09, 7.71, 10.78], [-4.01, 7.75, 10.73], [-6.14, 10.2, 11.41], [-0.88, 4.38, 11.72], [2.07, 5.74, 12.27], [1.8, 2.54, 12.91], [-2.04, 7.22, 13.14], [-5.01, 8.4, 13.97], [-6.37, 12.25, 13.97], [-0.68, 3.37, 14.8], [0.43, 6.39, 15.04], [-7.49, 9.63, 15.64], [0.43, 0.62, 16.24], [3.4, 6.26, 16.47], [-5.39, 11.55, 17.31], [1.42, 3.85, 17.31], [-0.68, 6.26, 18.14], [-6.37, 8.32, 18.37], [-0.68, 1.93, 18.97], [-6.37, 14.09, 19.58], [-7.49, 11.07, 19.81], [0.43, 4.55, 20.64], [-9.1, 8.4, 20.64], [2.04, 7.22, 21.47], [-5.01, 10.24, 21.71], [-2.04, 5.78, 22.31], [3.16, 4.47, 22.91], [0.68, 2.41, 23.14], [-8.11, 7.7, 23.98], [-4.03, 7.7, 23.98], [-6.13, 10.11, 24.81], [-0.92, 4.42, 25.03], [2.02, 5.77, 25.67], [1.77, 2.55, 26.28], [-2.01, 7.15, 26.45], [-5.02, 8.39, 27.25], [-6.35, 12.33, 27.27], [-0.61, 3.26, 28.41], [0.39, 6.24, 28.54], [-7.45, 9.87, 29.05], [-10.24, 8.15, 29.58], [3.36, 6.32, 29.81], [-5.15, 11.61, 30.85], [-0.96, 7.89, 7.36], [-6.19, 7.52, 8.4], [-2.17, 2.66, 8.25], [-4.89, 13.38, 9.17], [-5.27, 4.56, 9.35], [-2.01, 9.95, 9.67], [0.07, 7.71, 10.78], [4.16, 7.75, 10.73], [-3.42, 2.5, 11.41], [-3.61, 12.08, 11.72], [-6.1, 5.74, 12.27], [-0.93, 10.24, 12.91], [-4.76, 14.92, 13.14], [3.16, 8.4, 13.97], [-3.65, 4.55, 13.97], [-3.4, 11.07, 14.8], [-7.73, 6.39, 15.04], [0.68, 9.63, 15.64], [-2.29, 8.32, 16.24], [-4.76, 6.26, 16.47], [-2.67, 3.85, 17.31], [-1.3, 11.55, 17.31], [-3.4, 13.96, 18.14], [1.8, 8.32, 18.37], [-3.4, 9.63, 18.97], [-3.65, 6.39, 19.58], [0.68, 11.07, 19.81], [-2.29, 12.25, 20.64], [-0.93, 8.4, 20.64], [-6.13, 7.22, 21.47], [-2.29, 2.54, 21.71], [-4.76, 13.48, 22.31], [-5.01, 4.47, 22.91], [-2.04, 10.11, 23.14], [0.06, 7.7, 23.98], [4.14, 7.7, 23.98], [2.04, 10.11, 24.81], [-3.67, 12.14, 25.01], [-6.15, 5.75, 25.65], [-1.04, 10.21, 26.17], [-10.18, 7.24, 26.41], [3.24, 8.43, 27.25], [-3.6, 4.54, 27.23], [-3.47, 11.02, 28.14], [-7.92, 6.28, 28.39], [0.63, 9.5, 28.7], [-2.36, 8.38, 29.53], [-5.11, 6.07, 29.68], [-3.09, 3.62, 30.39], [-0.14, 7.2, 43.0], [-3.48, 8.91, 43.04], [-4.33, 4.3, 42.77], [1.66, 9.3, 42.76], [-0.55, 10.26, 41.68], [-1.4, 1.29, 41.68], [-3.25, 3.57, 40.19], [1.28, 8.06, 40.19], [-1.85, 8.33, 40.38], [-2.8, 10.88, 40.37], [-1.41, 1.33, 38.99], [-0.56, 10.29, 38.99], [-0.53, 7.41, 37.63], [-3.24, 9.34, 37.63], [-4.61, 4.52, 37.63], [1.74, 9.66, 37.63], [-0.53, 10.3, 36.29], [-1.43, 1.31, 36.29], [-3.29, 3.57, 34.93], [1.26, 8.08, 34.97], [-1.87, 8.36, 34.94], [-2.8, 10.96, 34.96], [-1.43, 1.35, 33.6], [-0.55, 10.3, 33.61], [-0.21, 7.5, 31.96], [-3.25, 9.29, 32.44], [-4.68, 4.52, 32.31], [1.68, 9.59, 32.32], [-0.68, 10.32, 30.73], [-1.47, 1.5, 30.86], [-1.95, 12.34, 43.0], [-5.29, 14.04, 43.04], [-6.14, 9.44, 42.77], [-5.6, 6.74, 42.76], [-7.81, 7.7, 41.68], [-3.21, 6.42, 41.68], [-5.06, 8.7, 40.19], [-5.98, 5.49, 40.19], [-3.67, 13.47, 40.38], [-10.06, 8.32, 40.37], [-3.22, 6.46, 38.99], [-7.82, 7.72, 38.99], [-2.35, 12.54, 37.63], [-5.05, 14.47, 37.63], [-6.42, 9.66, 37.63], [-5.52, 7.09, 37.63], [-7.79, 7.73, 36.29], [-3.25, 6.45, 36.29], [-5.12, 8.67, 35.0], [-6.01, 5.48, 34.98], [-3.68, 13.49, 34.94], [-10.04, 8.39, 34.94], [-3.27, 6.42, 33.69], [-7.75, 7.71, 33.56], [-2.18, 12.62, 32.09], [-5.06, 14.53, 32.49], [-6.47, 9.6, 32.24], [-5.45, 7.11, 32.25], [-7.7, 7.7, 30.72], [-2.89, 6.29, 31.04], [-9.22, 9.77, 43.0], [-1.66, 3.77, 43.04], [2.93, 6.87, 42.77], [-7.42, 11.87, 42.76], [1.27, 5.13, 41.68], [-5.03, 11.56, 41.68], [4.02, 6.14, 40.19], [-7.79, 10.62, 40.19], [-0.04, 3.2, 40.38], [-0.99, 5.75, 40.37], [-5.04, 11.59, 38.99], [1.26, 5.15, 38.99], [1.28, 2.27, 37.63], [-1.42, 4.2, 37.63], [2.65, 7.09, 37.63], [-7.33, 12.22, 37.63], [1.29, 5.16, 36.29], [-5.06, 11.58, 36.29], [3.95, 6.11, 35.01], [-7.76, 10.62, 34.96], [-0.01, 3.22, 35.0], [-0.94, 5.86, 34.98], [-5.06, 11.58, 33.61], [1.39, 5.19, 33.62], [1.49, 2.29, 32.17], [-1.06, 4.29, 32.58], [2.72, 7.11, 32.29], [-7.38, 12.21, 32.18], [1.22, 4.96, 30.77], [-5.09, 8.93, 29.97]], "relaxed_positions_A": [[-9.13, 7.89, 7.36], [1.97, 7.52, 8.4], [-4.89, 10.37, 8.25], [-2.17, 5.68, 9.17], [2.9, 4.56, 9.35], [0.72, 2.25, 9.67], [-8.09, 7.71, 10.78], [-4.01, 7.75, 10.73], [-6.14, 10.2, 11.41], [-0.88, 4.38, 11.72], [2.07, 5.74, 12.27], [1.8, 2.54, 12.91], [-2.04, 7.22, 13.14], [-5.01, 8.4, 13.97], [-6.37, 12.25, 13.97], [-0.68, 3.37, 14.8], [0.43, 6.39, 15.04], [-7.49, 9.63, 15.64], [0.43, 0.62, 16.24], [3.4, 6.26, 16.47], [-5.39, 11.55, 17.31], [1.42, 3.85, 17.31], [-0.68, 6.26, 18.14], [-6.37, 8.32, 18.37], [-0.68, 1.93, 18.97], [-6.37, 14.09, 19.58], [-7.49, 11.07, 19.81], [0.43, 4.55, 20.64], [-9.1, 8.4, 20.64], [2.04, 7.22, 21.47], [-5.01, 10.24, 21.71], [-2.04, 5.78, 22.31], [3.16, 4.47, 22.91], [0.68, 2.41, 23.14], [-8.11, 7.7, 23.98], [-4.03, 7.7, 23.98], [-6.13, 10.11, 24.81], [-0.9, 4.44, 25.05], [2.05, 5.76, 25.67], [1.8, 2.55, 26.27], [-2.0, 7.17, 26.45], [-5.04, 8.35, 27.24], [-6.34, 12.32, 27.31], [-0.65, 3.28, 28.25], [0.4, 6.23, 28.6], [-7.46, 9.87, 29.1], [-10.25, 8.26, 29.58], [3.39, 6.39, 29.84], [-5.16, 11.62, 30.93], [-0.96, 7.89, 7.36], [-6.19, 7.52, 8.4], [-2.17, 2.66, 8.25], [-4.89, 13.38, 9.17], [-5.27, 4.56, 9.35], [-2.01, 9.95, 9.67], [0.07, 7.71, 10.78], [4.16, 7.75, 10.73], [-3.42, 2.5, 11.41], [-3.61, 12.08, 11.72], [-6.1, 5.74, 12.27], [-0.93, 10.24, 12.91], [-4.76, 14.92, 13.14], [3.16, 8.4, 13.97], [-3.65, 4.55, 13.97], [-3.4, 11.07, 14.8], [-7.73, 6.39, 15.04], [0.68, 9.63, 15.64], [-2.29, 8.32, 16.24], [-4.76, 6.26, 16.47], [-2.67, 3.85, 17.31], [-1.3, 11.55, 17.31], [-3.4, 13.96, 18.14], [1.8, 8.32, 18.37], [-3.4, 9.63, 18.97], [-3.65, 6.39, 19.58], [0.68, 11.07, 19.81], [-2.29, 12.25, 20.64], [-0.93, 8.4, 20.64], [-6.13, 7.22, 21.47], [-2.29, 2.54, 21.71], [-4.76, 13.48, 22.31], [-5.01, 4.47, 22.91], [-2.04, 10.11, 23.14], [0.06, 7.7, 23.98], [4.14, 7.7, 23.98], [2.04, 10.11, 24.81], [-3.67, 12.16, 25.03], [-6.15, 5.74, 25.66], [-1.02, 10.23, 26.17], [-10.17, 7.23, 26.44], [3.23, 8.39, 27.23], [-3.6, 4.52, 27.21], [-3.51, 10.98, 28.14], [-7.92, 6.23, 28.47], [0.64, 9.51, 28.73], [-2.29, 8.37, 29.54], [-5.06, 6.08, 29.68], [-3.02, 3.62, 30.4], [-0.11, 7.21, 43.04], [-3.45, 8.92, 43.07], [-4.3, 4.31, 42.8], [1.69, 9.31, 42.79], [-0.52, 10.27, 41.72], [-1.37, 1.3, 41.71], [-3.22, 3.58, 40.23], [1.31, 8.07, 40.23], [-1.82, 8.34, 40.41], [-2.77, 10.89, 40.41], [-1.38, 1.33, 39.02], [-0.52, 10.3, 39.02], [-0.5, 7.42, 37.66], [-3.21, 9.35, 37.66], [-4.58, 4.53, 37.66], [1.77, 9.66, 37.66], [-0.5, 10.31, 36.32], [-1.4, 1.32, 36.32], [-3.28, 3.55, 34.95], [1.31, 8.07, 35.03], [-1.86, 8.37, 34.98], [-2.78, 10.95, 35.0], [-1.42, 1.37, 33.65], [-0.53, 10.34, 33.66], [-0.24, 7.52, 32.06], [-3.23, 9.31, 32.46], [-4.65, 4.51, 32.28], [1.68, 9.64, 32.31], [-0.67, 10.27, 30.82], [-1.49, 1.47, 30.94], [-1.92, 12.35, 43.04], [-5.26, 14.05, 43.07], [-6.11, 9.44, 42.8], [-5.57, 6.74, 42.79], [-7.78, 7.7, 41.72], [-3.18, 6.43, 41.71], [-5.03, 8.71, 40.23], [-5.95, 5.5, 40.23], [-3.64, 13.48, 40.41], [-10.03, 8.32, 40.41], [-3.19, 6.47, 39.02], [-7.79, 7.73, 39.02], [-2.32, 12.55, 37.66], [-5.02, 14.48, 37.66], [-6.39, 9.66, 37.66], [-5.49, 7.1, 37.66], [-7.76, 7.74, 36.32], [-3.22, 6.45, 36.32], [-5.12, 8.68, 35.01], [-5.96, 5.49, 35.03], [-3.65, 13.5, 34.98], [-10.02, 8.4, 34.99], [-3.28, 6.43, 33.75], [-7.76, 7.74, 33.6], [-2.17, 12.68, 32.17], [-5.04, 14.55, 32.54], [-6.46, 9.62, 32.25], [-5.45, 7.13, 32.27], [-7.71, 7.7, 30.78], [-2.9, 6.33, 31.11], [-9.18, 9.78, 43.04], [-1.63, 3.78, 43.07], [2.96, 6.88, 42.8], [-7.39, 11.88, 42.79], [1.3, 5.14, 41.72], [-5.0, 11.57, 41.71], [4.05, 6.14, 40.23], [-7.76, 10.63, 40.23], [-0.01, 3.21, 40.41], [-0.96, 5.76, 40.41], [-5.01, 11.6, 39.02], [1.29, 5.16, 39.02], [1.31, 2.28, 37.66], [-1.39, 4.21, 37.66], [2.68, 7.1, 37.66], [-7.3, 12.23, 37.66], [1.32, 5.17, 36.32], [-5.03, 11.59, 36.32], [3.99, 6.11, 35.05], [-7.73, 10.64, 34.97], [-0.01, 3.23, 35.05], [-0.94, 5.87, 35.02], [-5.01, 11.61, 33.64], [1.39, 5.2, 33.68], [1.42, 2.31, 32.26], [-1.08, 4.34, 32.61], [2.71, 7.13, 32.36], [-7.38, 12.24, 32.22], [1.26, 5.03, 30.86], [-5.07, 8.99, 29.91]], "largest_force_eV_per_A": 0.077}, "notes_on_the_results": {"warnings": ["Th₃Sb₄'s bare levels, and so the dipole, are those of its partly filled plane, and may be far from a real surface's. So may the line-up, where the crystals hardly bond.", "The Fermi level has reached r²SCAN's own conduction band, whose carriers hold it back, so the barriers are less sure. The edges are read just behind the relaxed atoms.", "A negative barrier's size isn't reliable, since the edges were corrected after the charge had settled, and the k-mesh misses the band's extremum. It means that there is little or no barrier, and that the other is about the gap.", "The joined cell has rearranged, moving an atom of Rh in LaRh₂ by 2.8 Å, and another search could end elsewhere."]}, "run_times": ["structure search with the learned potential PET-MAD and D3 (188 atoms): 512 s on 16 vCPUs (Intel Xeon).", "r²SCAN+rVV10 potentials and edges of a bulk crystal in our DFT code (14 atoms): 9 s on 16 vCPUs (AMD EPYC).", "HSE06 band edges of a bulk crystal in our DFT code (14 atoms): 110 s on 16 vCPUs (Intel Xeon).", "r²SCAN+rVV10 relaxation of a slab in our DFT code, 7 runs (90 to 188 atoms): 143 to 2,079 s each on 16 vCPUs (AMD EPYC).", "r²SCAN+rVV10 single point of a slab in our DFT code, 3 runs (188 atoms): 851 to 929 s each on 60 vCPUs (Intel Xeon).", "r²SCAN+rVV10 single point of a slab in our DFT code, 4 runs (90 to 98 atoms): 150 to 307 s each on 16 vCPUs (AMD EPYC, Intel Xeon)."]}